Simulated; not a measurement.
{"film": "amorphous In–Ga–Zn oxide (In:Ga:Zn = 3:1:2)", "defect": "an added N₂ molecule", "series": "N₂ molecules in amorphous In–Ga–Zn oxide (In:Ga:Zn = 3:1:2), from site to site", "method": "Plane-wave PAW DFT in our DFT code, at the one k-point (¼, ¼, ¼) and at the film's own fixed lattice. r²SCAN found the structures, with the middle of a smooth cutoff at 330 eV in the searches and then at 540 eV. HSE06, DD-PBE0 and HISS are single points at those structures, at 510 eV. DD-PBE0 has 1/ε∞ = 0.26 of exact exchange, by the film's calculated ε∞, and HISS is a double range-separated hybrid. An even number of electrons was relaxed without spin, and then tested for a lower magnetic state in r²SCAN, but not in the hybrids. \"HSE06, relaxed\" is no single point, but has each structure converged again in HSE06. At each charge DFT relaxed starting structures about the site. Where a first round of those gave a form of the wanted sort, with an even number of electrons, a learned potential proposed more. The lowest form of that sort was taken, which needn't be the lowest in the cell. Where hops were searched, it then settled, step by step, into any lower minimum that it reaches with its charge kept, either over less than 0.2 eV or, if that minimum is no hop away, by a way no higher than its lowest hop. The film wasn't annealed about it. Only whole, neutral N₂ was searched. The first starts lay within about 3.5 Å of the chosen O, and were followed wherever they relaxed to. No dispersion correction was added, which would lower a molecule's energy in the film. Its turning and rattling are treated as harmonic vibrations, which is crude in a wide void. A formation energy counts from the free molecule at rest. The edges are from a 2×2×2 mesh through Γ. Electrons that spread over more than a quarter of the atoms are the band's, and give no value. Atoms' charges and spins, lengths and harmonic wavenumbers are r²SCAN's, the last with all but the defect's own atoms held. A free energy adds the ideal gases, those atoms' modes and an O₂'s spin states, less the chosen O's three modes for each O of the film that those atoms include or replace, and no other change in the film's vibrations or edges. To see whether the glass itself had relaxed, each of r²SCAN's forms was undone and relaxed, which can miss a gain. A form one hop away wasn't, and may include one. It's the end of a hop that was recorded, and others may end lower. In, Ga and Zn count as bonded to O, F or N within 2.65, 2.35 and 2.5 Å, and to Cl within 0.35 more. Two anions are bonded within 2.1 Å, or 2.3 with Cl. A metal's count of O leaves out an added O₂. Its bond to O is broken or made if it passes that length by 0.15 Å on both sides. Coordinates are in Å from the middle of the defect's anions, or from the O that has most of a lone hole, as are a form's distances to the chosen site and to other forms. The film's change leaves out any atom that is added or taken out, with its bonds.", "film's_making": "The film is modelled by 7 cubic, periodic and stoichiometric cells of 168 atoms, with no surface and no hydrogen of their own. A learned potential cooled each from a melt, at 10 K/ps from 1,900 to 700 K, at no pressure. 1 more of this film's cells was dropped for beginning to crystallise. r²SCAN relaxed the cells to zero pressure, though a cube keeps a shear stress of about 1 GPa, and aged them: it put a vacancy (neutral, and +2) or a proton at each O, or a hydride beside each metal atom, relaxed, undid that and relaxed again, and kept any form that was over 0.04 eV lower with no O–O or metal–metal bond. A wider search can still find lower ones. A sputtered or ALD film isn't made so, and its structure may differ.", "known_errors": "At 30 sites of ten such defects in three compositions, r²SCAN's search was repeated with up to twice the starts and other random shakes. Of their 55 forms, 51 kept their energy within 0.05 eV. The other four differed by 0.3 to 0.5 eV (20 to 35% of r²SCAN's mean gap), two each way, so a search can miss a lower form. In cells four times as large, relaxed again in r²SCAN at the lower cutoff and with no new search, 55 formation energies moved by 0.13 eV, and 39 levels by 0.12 (root mean squares; both about 9% of that gap). Those of charged added O, of two holes and of two trapped electrons moved by up to 0.5. At the same structures, 16 r²SCAN levels differed in VASP by 0.04 eV, and 47 formation energies by 0.08 (root mean squares; 3 and 6% of that gap).", "lab_check": "No energy or level of this defect in an amorphous film was compared with a measurement, so those and their trends with composition are unchecked.", "cell": {"atoms": "In36 Ga12 Zn24 O96", "side_Å": 12.86, "film's_density_g/cm³": 6.19}, "site": "cell 6, site 90, an O that was chosen beside its cell's widest void", "cell's_gap_eV": {"r²SCAN": 1.11, "HSE06": 2.2, "DD-PBE0": 2.98, "HISS": 3.09, "HSE06, relaxed": 2.25}, "charges": [{"charge": "0", "starting_structures": "27", "it_is": "an N₂ molecule", "bonds": ["N–N at 1.095 Å"], "its_anions": [{"atom": "N", "its_metals_(and_how_many_O_each_has)": "none", "Bader_charge_e": -0.09}, {"atom": "N", "its_metals_(and_how_many_O_each_has)": "none", "Bader_charge_e": -0.01}], "from_the_chosen_site_Å": 2.43, "film's_change": {"furthest_move": "O by 0.23 Å"}, "atoms_within_3.5_Å_xyz": "N -0.42 -0.32 -0.15; N 0.42 0.32 0.15; O 0.58 1.55 -2.07; O 0.37 -2.71 0.66; Zn 2.70 -0.44 1.04; O -0.84 2.36 1.62; Ga -2.23 1.15 1.67; O -1.99 -0.66 2.18; O 1.51 -0.80 2.51; In -0.26 -1.88 2.52; O -1.79 -0.08 -2.65; O -3.01 1.12 0.01; O 2.97 -0.96 -0.83; In 2.21 0.25 -2.34; Ga -3.00 -0.25 -1.27", "its_own_atoms'_wavenumbers_cm⁻¹": [2373, 251, 221, 181, 170, 122], "formation_energy_eV": {"r²SCAN": 0.56, "HSE06": 0.91, "DD-PBE0": 0.89, "HISS": 0.77, "HSE06, relaxed": 0.91}, "to_add_for_a_free_energy_eV": {"against": "1 bar of N₂", "100 °C": 0.6}}], "note_on_the_runs": "A run of rough relaxations has up to four, with the time of all and the steps of the longest.", "run_times": ["rough r²SCAN relaxations of a search, in our DFT code, 8 runs (168 to 170 atoms): 74 to 3,775 s each on 4 vCPUs (AMD EPYC, Intel Xeon).", "relaxations with a learned potential, and not DFT (170 atoms): 7 s on one shared H100.", "r²SCAN relaxation and single point, in our DFT code, 2 runs (168 to 170 atoms): 195 to 220 s each on 8 vCPUs (AMD EPYC).", "single points in HSE06, DD-PBE0, HISS, with the search for lower states, in our DFT code (170 atoms): 44 s on one H100.", "HSE06 relaxation and single point, in our DFT code (170 atoms): 26 s on one H100.", "r²SCAN force constants by finite differences, in our DFT code, 2 runs (168 to 170 atoms): 251 to 565 s each on 8 vCPUs (AMD EPYC, Intel Xeon).", "the molecule N₂ in each method, with its modes, in our DFT code (2 atoms): 130 s on 8 vCPUs (AMD EPYC).", "rough r²SCAN relaxations of a search, in our DFT code (168 atoms): 51 s on 8 vCPUs (AMD EPYC).", "single points in HSE06, DD-PBE0, HISS, with the search for lower states, in our DFT code (168 atoms): 40 s on one H200.", "HSE06 relaxation and single point, in our DFT code (168 atoms): 32 s on one H200.", "single points in r²SCAN, HSE06, DD-PBE0, HISS, with the search for lower states, in our DFT code (168 atoms): 137 s on one H200.", "single points in HSE06, with the search for lower states, in our DFT code (168 atoms): 41 s on one H200."]}